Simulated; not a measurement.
{"property": "how strain changes a point defect's energies", "host": "hexagonal La2O3", "formula": "La2O3", "defect": "Si on a site of La paired with Si on a site of La", "symbol": "Si_La–Si_La", "method": "Plane-wave PAW DFT, in a supercell of 120 sites with one k-point away from Γ, Gaussian smearing of 0.01 eV and no symmetry, at 0 K and without vibrations, dispersion or spin–orbit coupling. Each charge starts from its own lowest site, structure and spin, which a search of many sites, rebonded shapes and random moves had found in r²SCAN and HSE06, without strain and with an older build. HSE06 relaxed the atoms to 0.005 eV/Å without strain, and to 0.01 at each strain of the series. DD-r²SCAN and r²SCAN each moved the atoms again, without strain. Each method has its own lattice and elastic constants, and its cutoff's middle is 510 eV in HSE06, 570 eV in DD-r²SCAN and 570 eV in r²SCAN. DD-r²SCAN is a dielectric-dependent global hybrid on r²SCAN, whose 22.5% of exact exchange is the inverse of r²SCAN's optical permittivity. Each relaxed cell was searched for lower electronic states. A strained one starts from the unstrained structure and magnetic order, so another form may come lower under strain. Dipoles come from the stress less the perfect supercell's, averaged over the defect's own symmetry.", "known_error": "Against measurements, and as a share of their mean size, HSE06 missed the volumes of 12 dopants in Si, Ge, GaAs and diamond by 20% on average, the pressure shifts of 16 levels in Si, Ge, GaAs and InP by 19%, and the traceless dipoles of 6 defects in Si and diamond by 26%, with every clear sign right. Most of those levels' shifts are largely the band's own. No other host was checked, and so no oxide or nitride.", "definitions": "Strain and stress are positive in tension. The conventional cell's a lies along x and its b in the plane of x and y, and tensors are listed as xx, yy, zz, yz, xz and xy. The elastic dipole is minus the formation energy's slope in the strain, with the atoms' chemical potentials fixed. The relaxation volume is that energy's slope in the pressure, where 1 Å³ is 6.24 meV/GPa. It's the crystal's change of volume at a fixed number of sites. An atom's listed neighbours are only its nearest, and may leave out bonds that are over about a tenth longer. Under biaxial strain the crystal is a film on the named plane with a free face, and under uniaxial stress a bar along the named direction with free sides, both by linear elasticity. Slopes are for the printed orientation under each equivalent plane or direction. The series takes at each sign the one that lowers the energy most, as if the defect could turn. The values hold only for the printed form and its copies under the host's symmetry. Any form on an unlike site or along an unlike bond wasn't strained, though it can lie close in energy and have slopes of the other sign.", "notes": ["By the search it can also take the charge -2, +2 and +3, at which it wasn't strained."], "host_crystal": {"space_group": "P-3m1", "a_b_c_Å": {"HSE06": [3.919, 3.919, 6.139], "DD-r²SCAN": [3.923, 3.923, 6.111], "r²SCAN": [3.935, 3.935, 6.127]}, "volume_per_atom_Å3": {"HSE06": 16.33, "DD-r²SCAN": 16.29, "r²SCAN": 16.43}, "bulk_modulus_GPa": {"HSE06": 117, "DD-r²SCAN": 121, "r²SCAN": 116}, "elastic_constants_in_HSE06_GPa": {"C11": 215, "C12": 127, "C13": 83, "C14": 35, "C24": -35, "C33": 138, "C44": 63, "C56": 35, "C66": 44}, "band_gap_eV": {"HSE06": 5.28, "DD-r²SCAN": 6.05, "r²SCAN": 4.23}, "gap_under_pressure_meV_per_GPa": {"HSE06": 5.2, "DD-r²SCAN": 3.0, "r²SCAN": 1.8}}, "states": [{"charge": 0, "net_spin_μB": 0, "structure_in_HSE06": {"point_group_within_0.1_Å": "1", "in_words": "One Si has 4 O at 1.63 to 1.66 Å, and lies 0.85 Å from a site of La, which in the perfect crystal has 7 neighbours at a mean 2.53 Å. One Si has 3 O at 1.72 to 1.81 Å, and lies 0.96 Å from a site of La, which in the perfect crystal has 7 neighbours at a mean 2.53 Å. The host's other largest moves are O by 0.84 Å, O by 0.66 Å, O by 0.64 Å and O by 0.59 Å.", "nearest_atoms_Å": ["Si -1.34 0.77 -1.35", "Si 1.34 -0.77 1.34", "O -0.03 0.01 -1.97", "O -1.28 0.76 0.30", "O -1.36 2.40 -1.68", "O -2.77 -0.03 -1.64", "O 2.23 0.32 0.35", "O 0.85 -2.10 0.36", "O 2.73 -1.56 2.19"]}, "Bader_charges_and_volumes_in_HSE06": "Si +3.27 e and 3.1 Å³; Si +1.84 e and 12.7 Å³; the perfect host's La +2.13 e and 18.6 Å³; the perfect host's O -1.42 e and 14.8 Å³", "elastic_dipole_eV": {"HSE06": [-13.2, -12.6, 2.1, 0.9, -2.2, 1.7], "DD-r²SCAN": [-16.4, -15.9, 0.4, 0.9, -1.9, 1.7], "r²SCAN": [-15.7, -15.1, 0.2, 0.8, -1.6, 1.6]}, "relaxation_volume_Å3": {"HSE06": -5.0, "DD-r²SCAN": -7.5, "r²SCAN": -7.5}, "slopes_of_the_formation_energy": {"meV_per_%_of_biaxial_strain": {"(0 0 1)": {"HSE06": 283, "DD-r²SCAN": 328, "r²SCAN": 311}}, "meV_per_%_of_strain_under_uniaxial_stress": {"[1 0 0]": {"HSE06": 61, "DD-r²SCAN": 74, "r²SCAN": 70}, "[1 1 0]": {"HSE06": -1, "DD-r²SCAN": 21, "r²SCAN": 20}, "[0 1 0]": {"HSE06": 84, "DD-r²SCAN": 94, "r²SCAN": 88}}}}], "agreement_of_the_methods": "Each of the defect's volumes and slopes has 3 methods. Of the 5 that aren't close to zero, they differ on the sign of 1 (the uniaxial slope for the charge 0 on [1 1 0]), and their range is a median 17% of the largest size.", "series_in_HSE06": {"hydrostatic_pressure": {"volume_change_%": [-1.5, 0.0, 1.5], "pressure_GPa": [1.81, 0.0, -1.7], "band_gap_eV": [5.284, 5.28, 5.272], "charge_0": {"change_in_formation_energy_meV": [-75, 0, 34], "mean_distance_from_Si_to_its_4_nearest_O_Å": [1.651, 1.652, 1.653], "mean_distance_from_Si_to_its_3_nearest_O_Å": [1.749, 1.749, 1.749]}}, "biaxial_strain_on_(0 0 1)": {"strain_%": [-2.0, -1.0, 0.0, 1.0, 2.0], "stress_GPa": [-5.24, -2.52, 0.0, 2.3, 4.39], "volume_change_per_unit_strain": 0.79, "band_gap_eV": [5.377, 5.353, 5.28, 5.163, 5.05], "charge_0": {"change_in_formation_energy_meV": [-744, -328, 0, 236, 375], "mean_distance_from_Si_to_its_4_nearest_O_Å": [1.645, 1.649, 1.652, 1.655, 1.658], "mean_distance_from_Si_to_its_3_nearest_O_Å": [1.753, 1.752, 1.749, 1.746, 1.741]}}, "uniaxial_stress_along_[1 0 0]_unless_another_is_named": {"strain_%": [-1.0, 0.0, 1.0], "stress_GPa": [-0.83, 0.0, 0.81], "volume_change_per_unit_strain": 0.13, "band_gap_eV": [5.257, 5.28, 5.249], "charge_0": {"direction": ["[0 1 0]", null, "[1 1 0]"], "change_in_formation_energy_meV": [-92, 0, -13], "mean_distance_from_Si_to_its_4_nearest_O_Å": [1.652, 1.652, 1.652], "mean_distance_from_Si_to_its_3_nearest_O_Å": [1.75, 1.749, 1.748]}}}, "run_times": ["HSE06 relaxation and search for lower states of the perfect supercell, in the DFT code (120 atoms): 48 s on one H200.", "HSE06 relaxation and search for lower states, in the DFT code (120 atoms): 42 s on one H100.", "HSE06 relaxations and searches for lower states under strain of the perfect supercell, in the DFT code, 4 runs (120 atoms): 47 to 87 s each on one H200.", "HSE06 relaxations and searches for lower states under strain, in the DFT code (120 atoms): 253 s on one H100.", "DD-r²SCAN relaxation and search for lower states of the perfect supercell, in the DFT code (120 atoms): 39 s on one H200.", "DD-r²SCAN relaxation and search for lower states, in the DFT code (120 atoms): 60 s on one H100.", "r²SCAN relaxation and search for lower states of the perfect supercell, in the DFT code (120 atoms): 177 s on 8 vCPUs (AMD EPYC).", "r²SCAN relaxation and search for lower states, in the DFT code (120 atoms): 480 s on 8 vCPUs (Intel Xeon)."]}